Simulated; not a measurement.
{"material": "Pnma SrV₂O₆(100) on C2/m AlNbO₄(001)", "family": "junctions of semiconductors and insulators", "design": {"substrate": "AlNbO4", "film": "SrV2O6", "fit": 1}, "method": "One abrupt interface between two stoichiometric slabs in vacuum, at 0 K, with the film strained to the substrate. Indices are on the axes of each space group's standard setting. Each crystal was relaxed beforehand in r²SCAN+rVV10 in VASP. The learned potential PET-MAD ranked its faces and endings, and with D3 chose the arrangement, and but for magnetic metals and some other magnets set the film's thinning and inner displacements and each slab's far face, which DFT holds as they are. r²SCAN+rVV10 in our DFT code (PAW, 480 eV, dipole correction) relaxed up to 6 Å on each side of the interface, and the same atoms of each slab alone, for up to three pairs of endings. The values are those of the pair with the highest work of separation less the cost of its two cuts, which is the potential's less what the bare slabs gain in DFT. Band edges are those of the unstrained bulk crystals in HSE06, plus any spin–orbit shift from r²SCAN in VASP, lined up by the atoms' potentials in each slab's middle, and followed to the interface along any field there.", "check_against_measurements": {"summary": "The valence offsets were compared with published measurements on 103 pairs, whatever face was measured, and the conduction offsets on 40, many of them derived from measured gaps. They were 0.91 and 0.93 eV off (root mean square). Half of the valence offsets were within 0.38 eV, but 19 missed by over 1 eV, and the worst by 3.9 eV. Sorted afterwards, those with a face that is said to be made neutral by a partly filled plane, or with a warning of a field, did no better than predicting no change, and those with a gap of over 6 eV were about 1.2 eV off. The work and the dipole are unchecked. About a fifth of the library was added after this comparison: most of its magnets, ordered alloys and semimetals, every crystal of over 24 atoms, and those with Pr, Nd or a noble gas.", "properties": {"valence offset": {"bar": "missed, with a mean error in a change of 0.92 eV, against a bar of 0.35 and 1.76 for predicting no change", "least_change_taken_as_resolved": "0.95 eV"}, "conduction offset": {"bar": "missed, with a mean error in a change of 0.70 eV, against a bar of 0.35 and 1.42 for predicting no change", "least_change_taken_as_resolved": "0.95 eV"}}}, "known_limit": "Our DFT code often warns that a k-mesh, which is shifted off Γ, lacks the crystal's symmetry. For 107 bulk crystals with that warning, the HSE06 gaps were within 0.1 eV of VASP's. Its effect on the slabs is untested.", "warnings": ["Only those faces of SrV₂O₆ that have small cells were tried, so it may have one of lower energy.", "Nothing tests how far the two crystals would react in time, or whether this interface could be grown. Other faces, endings or oxygen contents can give very different values."], "caution": "Some of these results are doubtful; see the notes after them.", "substrate": {"formula": "AlNbO4", "space_group": "C2/m", "lattice_lengths_A": [12.107, 3.755, 6.469], "face": "(001)", "cells_in_the_ending": 1, "outer_planes_before_relaxing": "AlO₂, NbO at 0.5 Å, O at 2.1 Å, O at 2.4 Å", "on_the_relaxed_bare_face": "each element's outermost atom lies at a depth of 0.0 Å for O, 0.4 Å for Al and 0.6 Å for Nb", "hse06_gap_eV": 5.12, "r2scan_rvv10_gap_without_spin_orbit_coupling_eV": 4.04, "spin_orbit_coupling_included": true, "bare_ionisation_energy_eV": 8.36, "bare_electron_affinity_eV": 3.25}, "film": {"formula": "SrV2O6", "space_group": "Pnma", "lattice_lengths_A": [9.663, 3.646, 12.536], "face": "(100)", "cells_in_the_ending": 1, "outer_planes_before_relaxing": "O, VO at 1.8 Å, O at 2.0 Å, SrO at 2.8 Å (the cut goes through a plane of V₂O₃, and leaves it partly filled, with VO)", "on_the_relaxed_bare_face": "each element's outermost atom lies at a depth of 0.0 Å for O, 1.5 Å for V and 2.8 Å for Sr", "note": "The lattice lengths are the unstrained crystal's, and the bare levels the strained film's.", "hse06_gap_eV": 4.21, "r2scan_rvv10_gap_without_spin_orbit_coupling_eV": 2.97, "spin_orbit_coupling_included": true, "bare_ionisation_energy_eV": 9.94, "bare_electron_affinity_eV": 5.74}, "fit": "1 cell of SrV₂O₆(100) on 2 of AlNbO₄(001), with [010] along [010], in 45.5 Å² and 144 atoms; the film is strained by +3.0% and −3.4% in the plane and −0.1% along its normal", "values": {"valence_offset_eV": -2.24, "conduction_offset_eV": -3.15, "work_of_separation_J_per_m2": 0.29, "shortest_distance_across_A": 1.99, "interface_dipole_eV": -0.66, "alignment": "staggered (type II), with the lower conduction edge in SrV₂O₆ and the higher valence edge in AlNbO₄"}, "standard_errors": {}, "definitions": {"valence_offset_eV": "The film's valence edge less the substrate's.", "conduction_offset_eV": "The film's conduction edge less the substrate's.", "work_of_separation_J_per_m2": "The energy to part the interface into two relaxed slabs, with the film still strained.", "shortest_distance_across_A": "The shortest distance between an atom of the substrate and one of the film.", "interface_dipole_eV": "How far joining raises the film's levels against the substrate's, from where a common vacuum level puts them."}, "search": ["the learned potential PET-MAD, with D3's dispersion, relaxed 32 placings, and has a work of separation of 0.45 J/m² for this one", "AlNbO₄ ends, before relaxing and in one cell of its face, in AlO₂, NbO at 0.5 Å, O at 2.1 Å, O at 2.4 Å", "SrV₂O₆ ends, before relaxing and in one cell of its face, in O, VO at 1.8 Å, O at 2.0 Å, SrO at 2.8 Å (the cut goes through a plane of V₂O₃, and leaves it partly filled, with VO)"], "other_endings": [], "bonding": "shortest distance across 1.99 Å (O–Al, the film's atom first); contacts within 1.17 times their covalent radii and 0.7 Å of both atoms' shortest: O–Al 2.2 per nm² at 1.99 Å", "structure": {"cell_A": [[3.755, 0.0, 0.0], [0.0, 12.107, 0.0], [0.0, 0.0, 53.76]], "symbols": "O O Al O Nb O O Nb O Al O O O O Al O Nb O O Nb O Al O O O O Al O Nb O O Nb O Al O O O O Al O Nb O O Nb O Al O O O O Al O Nb O O Nb O Al O O O O Al O Nb O O Nb O Al O O O V O O O Sr O O V V O O O Sr O O O V V O O O Sr O O O V V O O O Sr O O O V V O O O Sr O O O V V O O O Sr O O O V V O O O Sr O O O V V O O Sr O O O V O", "substrate_atoms": 72, "positions_from_the_learned_potential_A": [[1.88, 2.04, 6.5], [0.0, 4.27, 6.64], [1.88, 3.84, 6.88], [1.88, 5.83, 6.76], [1.88, 0.3, 7.15], [1.88, 3.74, 8.67], [1.88, 0.44, 8.94], [1.87, 3.88, 10.46], [3.75, 4.41, 10.66], [1.88, 0.29, 10.79], [1.88, 6.0, 11.01], [1.88, 2.11, 11.04], [1.88, 4.05, 12.74], [1.88, 0.17, 12.77], [1.88, 5.88, 12.98], [0.0, 1.76, 13.15], [1.88, 2.28, 13.36], [1.88, 5.72, 14.81], [1.88, 2.42, 15.14], [1.88, 5.86, 16.59], [1.88, 0.33, 16.8], [1.88, 2.27, 16.97], [0.0, 1.92, 17.18], [1.88, 4.1, 17.21], [1.88, 6.03, 18.87], [1.88, 2.16, 18.92], [0.0, 1.8, 19.16], [0.0, 3.75, 19.28], [1.88, 4.27, 19.5], [3.75, 1.7, 20.98], [1.88, 4.43, 21.28], [3.75, 1.83, 22.78], [1.88, 2.36, 23.18], [1.88, 4.33, 23.08], [0.0, 3.9, 23.31], [0.0, 0.1, 23.37], [3.75, 8.1, 6.5], [1.88, 10.33, 6.64], [0.0, 9.89, 6.88], [0.0, 11.88, 6.76], [3.75, 6.36, 7.15], [3.75, 9.79, 8.67], [3.75, 6.49, 8.94], [3.75, 9.94, 10.46], [1.88, 10.46, 10.66], [3.75, 6.34, 10.79], [0.0, 12.05, 11.01], [3.75, 8.17, 11.04], [0.0, 10.1, 12.74], [0.0, 6.23, 12.77], [0.0, 11.93, 12.98], [1.88, 7.81, 13.15], [3.75, 8.34, 13.36], [0.0, 11.77, 14.81], [0.0, 8.48, 15.14], [0.0, 11.92, 16.59], [0.0, 6.39, 16.8], [3.75, 8.32, 16.97], [1.88, 7.97, 17.18], [0.0, 10.15, 17.21], [3.75, 12.08, 18.9], [3.75, 8.2, 18.93], [1.88, 7.85, 19.17], [1.88, 9.79, 19.33], [3.75, 10.32, 19.56], [1.88, 7.63, 20.99], [0.0, 10.46, 21.33], [1.88, 7.82, 22.78], [0.0, 8.28, 23.14], [0.0, 10.33, 23.2], [1.88, 9.87, 23.22], [1.88, 6.1, 23.5], [1.88, 0.28, 47.26], [1.88, 0.69, 45.74], [1.88, 2.37, 45.57], [0.01, 0.34, 45.31], [1.88, 5.35, 44.81], [0.01, 3.62, 44.48], [1.88, 11.9, 43.86], [1.88, 7.79, 43.74], [0.01, 0.17, 43.43], [1.88, 6.2, 43.38], [0.01, 1.65, 42.83], [0.01, 5.93, 42.9], [1.88, 3.82, 42.63], [1.88, 9.64, 42.13], [0.01, 11.17, 42.12], [1.88, 6.19, 41.3], [0.01, 8.21, 41.26], [1.88, 3.63, 40.98], [0.01, 6.59, 40.97], [1.88, 2.02, 40.65], [0.01, 4.06, 40.67], [1.89, 10.93, 40.0], [0.01, 0.53, 39.71], [0.01, 6.43, 39.31], [1.88, 4.34, 39.09], [1.89, 8.6, 38.92], [0.01, 4.08, 38.65], [1.89, 10.14, 38.51], [0.01, 2.54, 38.23], [0.01, 10.4, 38.06], [1.88, 0.37, 37.84], [1.88, 6.58, 37.44], [0.01, 4.88, 37.15], [1.88, 10.11, 36.47], [0.01, 8.1, 36.47], [1.89, 0.56, 36.18], [0.01, 9.7, 36.15], [1.88, 2.16, 35.85], [0.01, 0.14, 35.86], [1.88, 5.38, 35.18], [0.01, 3.68, 34.89], [0.01, 9.88, 34.48], [1.88, 11.97, 34.26], [1.88, 7.71, 34.09], [0.01, 0.12, 33.82], [1.88, 6.17, 33.68], [0.01, 1.66, 33.41], [0.01, 5.91, 33.24], [1.88, 3.84, 33.01], [1.89, 9.73, 32.61], [0.01, 11.44, 32.32], [1.88, 6.18, 31.64], [0.01, 8.23, 31.67], [1.88, 3.7, 31.35], [0.01, 6.62, 31.33], [1.88, 2.08, 31.06], [0.01, 4.09, 31.01], [1.88, 11.2, 30.19], [0.0, 0.68, 30.27], [0.01, 6.45, 29.67], [1.88, 4.35, 29.4], [1.88, 8.6, 29.5], [0.0, 4.06, 28.94], [1.88, 10.09, 28.91], [0.01, 2.47, 28.58], [0.0, 10.44, 28.45], [1.88, 6.58, 27.84], [0.01, 4.92, 27.51], [1.88, 9.93, 27.02], [0.01, 7.96, 26.68], [0.01, 9.62, 26.63], [0.0, 10.2, 25.11]], "relaxed_positions_A": [[1.88, 2.04, 6.5], [0.0, 4.27, 6.64], [1.88, 3.84, 6.88], [1.88, 5.83, 6.76], [1.88, 0.3, 7.15], [1.88, 3.74, 8.67], [1.88, 0.44, 8.94], [1.87, 3.88, 10.46], [3.75, 4.41, 10.66], [1.88, 0.29, 10.79], [1.88, 6.0, 11.01], [1.88, 2.11, 11.04], [1.88, 4.05, 12.74], [1.88, 0.17, 12.77], [1.88, 5.88, 12.98], [0.0, 1.76, 13.15], [1.88, 2.28, 13.36], [1.88, 5.72, 14.81], [1.88, 2.42, 15.14], [1.88, 5.86, 16.59], [1.88, 0.33, 16.8], [1.88, 2.27, 16.97], [0.0, 1.92, 17.18], [1.88, 4.1, 17.21], [1.88, 6.03, 18.88], [1.88, 2.15, 18.94], [-0.0, 1.8, 19.15], [0.0, 3.75, 19.29], [1.88, 4.27, 19.5], [3.76, 1.7, 20.99], [1.88, 4.43, 21.28], [3.76, 1.83, 22.78], [1.88, 2.35, 23.19], [1.88, 4.33, 23.08], [0.0, 3.91, 23.34], [0.0, 0.09, 23.39], [3.75, 8.1, 6.5], [1.88, 10.33, 6.64], [0.0, 9.89, 6.88], [0.0, 11.88, 6.76], [3.75, 6.36, 7.15], [3.75, 9.79, 8.67], [3.75, 6.49, 8.94], [3.75, 9.94, 10.46], [1.88, 10.46, 10.66], [3.75, 6.34, 10.79], [0.0, 12.05, 11.01], [3.75, 8.17, 11.04], [0.0, 10.1, 12.74], [0.0, 6.23, 12.77], [0.0, 11.93, 12.98], [1.88, 7.81, 13.15], [3.75, 8.34, 13.36], [0.0, 11.77, 14.81], [0.0, 8.48, 15.14], [0.0, 11.92, 16.59], [0.0, 6.39, 16.8], [3.75, 8.32, 16.97], [1.88, 7.97, 17.18], [0.0, 10.15, 17.21], [3.75, 12.09, 18.91], [3.76, 8.2, 18.94], [1.88, 7.86, 19.16], [1.88, 9.78, 19.32], [3.76, 10.32, 19.52], [1.88, 7.65, 20.99], [0.0, 10.44, 21.31], [1.88, 7.82, 22.77], [0.0, 8.3, 23.15], [0.0, 10.34, 23.14], [1.88, 9.89, 23.24], [1.88, 6.11, 23.54], [1.88, 0.28, 47.24], [1.88, 0.69, 45.72], [1.88, 2.37, 45.55], [0.0, 0.34, 45.29], [1.88, 5.35, 44.79], [0.0, 3.62, 44.46], [1.88, 11.9, 43.84], [1.88, 7.78, 43.72], [0.0, 0.16, 43.41], [1.88, 6.2, 43.36], [0.01, 1.65, 42.8], [0.0, 5.93, 42.88], [1.88, 3.82, 42.61], [1.88, 9.64, 42.1], [0.01, 11.17, 42.1], [1.88, 6.19, 41.28], [0.01, 8.21, 41.24], [1.88, 3.63, 40.96], [0.01, 6.59, 40.95], [1.88, 2.02, 40.63], [0.0, 4.06, 40.65], [1.88, 10.93, 39.98], [0.01, 0.53, 39.69], [0.0, 6.43, 39.29], [1.88, 4.34, 39.07], [1.89, 8.6, 38.9], [0.0, 4.08, 38.63], [1.88, 10.14, 38.48], [0.01, 2.54, 38.2], [0.01, 10.4, 38.04], [1.88, 0.37, 37.82], [1.88, 6.58, 37.42], [0.0, 4.88, 37.13], [1.88, 10.11, 36.45], [0.0, 8.1, 36.45], [1.88, 0.56, 36.16], [0.01, 9.7, 36.13], [1.88, 2.16, 35.83], [0.01, 0.14, 35.84], [1.88, 5.38, 35.16], [0.01, 3.68, 34.87], [0.01, 9.88, 34.46], [1.88, 11.96, 34.24], [1.88, 7.71, 34.07], [0.01, 0.12, 33.8], [1.88, 6.17, 33.66], [0.0, 1.66, 33.39], [0.0, 5.91, 33.22], [1.88, 3.83, 32.99], [1.88, 9.73, 32.59], [0.01, 11.44, 32.3], [1.88, 6.17, 31.62], [0.01, 8.22, 31.64], [1.88, 3.69, 31.33], [0.0, 6.62, 31.3], [1.88, 2.07, 31.04], [0.01, 4.09, 31.0], [1.88, 11.18, 30.23], [0.0, 0.64, 30.21], [0.0, 6.44, 29.65], [1.88, 4.35, 29.39], [1.88, 8.58, 29.48], [0.0, 4.07, 28.91], [1.88, 10.09, 28.92], [0.01, 2.48, 28.58], [0.0, 10.47, 28.49], [1.88, 6.59, 27.71], [0.01, 4.9, 27.48], [1.88, 10.0, 27.04], [0.0, 7.99, 26.73], [0.0, 9.65, 26.64], [0.0, 10.15, 25.12]], "largest_force_eV_per_A": 0.029}, "notes_on_the_results": {"warnings": ["SrV₂O₆'s bare levels, and so the dipole, are those of its partly filled plane, and may be far from a real surface's. So may the line-up, where the crystals hardly bond."]}, "run_times": ["structure search with the learned potential PET-MAD and D3 (144 atoms): 442 s on 16 vCPUs (AMD EPYC).", "r²SCAN+rVV10 potentials and edges of a bulk crystal in our DFT code, 2 runs (12 to 36 atoms): 6 to 26 s each on 16 vCPUs (AMD EPYC, Intel Xeon).", "HSE06 band edges of a bulk crystal in our DFT code (12 atoms): 10 s on 16 vCPUs (AMD EPYC).", "HSE06 band edges of a bulk crystal in our DFT code (36 atoms): 17 s on 60 vCPUs (AMD EPYC).", "r²SCAN+rVV10 relaxation of a slab in our DFT code, 3 runs (72 to 144 atoms): 68 to 288 s each on 16 vCPUs (AMD EPYC, Intel Xeon).", "r²SCAN+rVV10 single point of a slab in our DFT code, 3 runs (72 to 144 atoms): 36 to 164 s each on 16 vCPUs (AMD EPYC)."]}